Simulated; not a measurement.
{"subject": "Diffusion of Ti along the coincidence interface of Mo(110) with Ta-terminated WC-type TaN(0001)", "series": ["Solutes and the host's own atoms diffusing along the coincidence interface of Mo(110) with Ta-terminated WC-type TaN(0001), in which the moving element changes", "Diffusion of Ti along interfaces of Mo (bcc), in which the liner or cap changes"], "method": "Plane-wave PAW r²SCAN, at a cutoff of 510 eV, with no spin–orbit coupling, zero-point energy, tunnelling or entropy. The periodic cell has 188 sites and one defect, 7.7 Å from its images. Its size is fixed, as are the atoms at its second interface, 13.5 Å away through the Mo and 11.1 Å on the other side. The perfect crystal's cell has 128 sites, and meshes that are about as dense. A learned potential proposed the defect's forms and the hops between them, some of several atoms at once, from 4.5 Å into the Mo, where heights are negative, to 1.0 Å beyond the interface. The guest wasn't tried on the sites of the TaN or inside that, where it may lie lower. An optimiser of ours then relaxed on r²SCAN's forces the forms that might be lowest, and the forms and saddles of the lowest routes, aiming at 0.03 eV/Å, on 3 k-points and with a Gaussian smearing of 0.25 eV. Those runs had no spin. It passed by those of the host's hops that the potential, corrected by the case's DFT results, put about 0.3 eV or more under their route's top. Hops in which atoms pass from site to site in a ring round the cell were left out. Each relaxed hop was traced from end to end, in steps that move no atom by more than about 1 Å, so a short one may have no points but its ends and its top. No frequencies were calculated. Each energy is a single point on 23 k-points, with a search for lower electronic states, extrapolated from a smearing of 0.15 eV. There the program solves a few k-points and interpolates to the rest, and the search's trials take a coarser mesh. The other methods are such single points on r²SCAN's deciding structures, on 23 k-points, scaled to their own volume of Mo: PBEsol (480 eV, lengths × 0.9932) and RPBE (480 eV, lengths × 1.008). Lengths, charges and moments are r²SCAN's. A route is a chain of hops that carries Ti on without end, at least partly along the named direction, and its migration barrier is its highest point over that defect's lowest form. A guest and its vacancy or extra atom travel together, within about half the cell's width, so routes on which they part are left out. Each activation energy counts from the lowest state in its own cell, so where the interface binds the mover it can have a higher one than the crystal and still carry more. An activation energy adds the cost of forming that defect from the lowest state of Ti in the same cell, with the host's atoms taken from or given to the perfect crystal.", "known_errors": "In random cases without a gap, a second search, twice as hard and on another potential, changed the easiest direction's value by 0.03 eV on average (2% of the mean value), and by over 0.1 eV in 4 of 32, and the other direction's by 0.02 eV on average (1% of the mean value), and by over 0.1 eV in 3 of 32. In tests, mostly of metals' grain boundaries, a new search in a cell of about twice the area changed the easiest direction's value by 0.15 eV on average (8% of the mean value), and by over 0.1 eV in 7 of 12, and the other direction's by 0.13 eV on average (6% of the mean value), and by over 0.1 eV in 3 of 11. One ordered boundary or interface at 0 K isn't a real one, which is more disordered and has many routes.", "lab_check": "This sort missed its lab check, of activation energies along wires' interfaces. Differences between liners or caps were off by 0.39 eV, or 128% of their measured size. Real liners and caps are often amorphous, and ours are crystals.", "clean_interface": {"method": "r²SCAN", "surface_cells_of_wire_and_partner": [15, 14], "angle_between_their_shortest_lattice_vectors_deg": 0.4, "wire_strain_percent": 0, "partner_principal_strains_percent": [1.4, -0.7], "wire_thickness_A": 13.5, "partner_thickness_A": 11.0, "wire_atoms_in_a_full_layer": 15, "wire_atoms_added_at_the_interface": 0, "wires_outer_layers": [{"atoms": 15, "spacing_from_the_partners_first_layer_A": 2.37}], "pairs_across_the_interface": {"Mo-N": {"shortest_A": 3.87}, "Mo-Ta": {"shortest_A": 2.72, "within_3.89_A": {"pairs_per_nm2": 53.2, "mean_A": 3.09}}}, "work_of_separation_J_m2": 5.8, "work_of_parting_one_layer_within_the_wire_J_m2": 6.04, "found_by": "learned potentials' searches over translations and the number of the wire's atoms, with the lowest forms relaxed in r²SCAN. The orientation and termination were chosen, and the interface was kept sharp."}, "in_the_perfect_crystal": [{"defect": "Ti on a site", "searched": {"PET-MAD": {"starts": 5, "forms": 1}, "r²SCAN": {"forms": 1}}, "forms": [{"form": "A", "Ti": {"neighbours_A": {"Mo": [2.74, 2.74, 2.74, 2.74, 2.74, 2.74, 2.74, 2.74, 3.14, 3.14, 3.14, 3.14, 3.14, 3.14]}, "next_atom_beyond_those_A": 4.46, "Voronoi_volume_A3": 15.8, "from_the_nearest_Mo_site_A": 0.0, "Bader_charge_e": 1.21}, "over_the_lowest_form_eV": {"r²SCAN": 0.0}}], "lowest_form_over_the_lowest_state_of_Ti_here_eV": {"r²SCAN": 0.0, "PBEsol": 0.0, "RPBE": 0.0}}, {"defect": "Ti in place of Mo, with one Mo vacancy", "searched": {"PET-MAD": {"starts": 25, "forms": 8, "paths": 19}, "r²SCAN": {"forms": 7, "paths": 3}}, "forms": [{"form": "A", "Ti": {"neighbours_A": {"Mo": [2.74, 2.74, 2.74, 2.74, 2.74, 2.74, 2.75, 2.75, 3.14, 3.14, 3.14, 3.14, 3.15, 3.15]}, "next_atom_beyond_those_A": 4.46, "Voronoi_volume_A3": 15.8, "from_the_nearest_Mo_site_A": 0.0, "Bader_charge_e": 1.21}, "emptiest_Mo_site_before_it_was_emptied": {"neighbours_A": {"Mo": [2.73, 2.73, 2.73, 2.73, 2.73, 2.73, 2.73, 2.73, 3.15, 3.15, 3.15, 3.15, 3.15, 3.15]}, "next_atom_beyond_those_A": 4.46, "Voronoi_volume_A3": 15.6}, "nearest_atom_to_that_site_now_A": 2.71, "Ti_to_that_A": 6.86, "over_the_lowest_form_eV": {"r²SCAN": 0.0}}, {"form": "B", "Ti": {"neighbours_A": {"Mo": [2.74, 2.74, 2.74, 2.74, 2.74, 2.74, 2.74, 2.74, 3.14, 3.14, 3.14, 3.14, 3.17, 3.17]}, "next_atom_beyond_those_A": 4.46, "Voronoi_volume_A3": 15.8, "from_the_nearest_Mo_site_A": 0.0, "Bader_charge_e": 1.19}, "emptiest_Mo_site_before_it_was_emptied": {"neighbours_A": {"Mo": [2.73, 2.73, 2.73, 2.73, 2.73, 2.73, 2.73, 2.73, 3.15, 3.15, 3.15, 3.15, 3.15, 3.15]}, "next_atom_beyond_those_A": 4.46, "Voronoi_volume_A3": 15.6}, "nearest_atom_to_that_site_now_A": 2.71, "Ti_to_that_A": 6.3, "over_the_lowest_form_eV": {"r²SCAN": 0.02}}, {"form": "C", "Ti": {"neighbours_A": {"Mo": [2.74, 2.74, 2.74, 2.74, 2.74, 2.74, 2.75, 2.75, 3.13, 3.13, 3.13, 3.13, 3.15, 3.15]}, "next_atom_beyond_those_A": 4.45, "Voronoi_volume_A3": 15.8, "from_the_nearest_Mo_site_A": 0.01, "Bader_charge_e": 1.21}, "emptiest_Mo_site_before_it_was_emptied": {"neighbours_A": {"Mo": [2.73, 2.73, 2.73, 2.73, 2.73, 2.73, 2.73, 2.73, 3.15, 3.15, 3.15, 3.15, 3.15, 3.15]}, "next_atom_beyond_those_A": 4.46, "Voronoi_volume_A3": 15.6}, "nearest_atom_to_that_site_now_A": 2.7, "Ti_to_that_A": 4.45, "over_the_lowest_form_eV": {"r²SCAN": 0.05}}, {"form": "D", "Ti": {"neighbours_A": {"Mo": [2.72, 2.72, 2.72, 2.76, 2.76, 2.76, 2.82, 3.09, 3.09, 3.09, 3.18, 3.18, 3.18]}, "next_atom_beyond_those_A": 4.36, "Voronoi_volume_A3": 17.5, "from_the_nearest_Mo_site_A": 0.09, "Bader_charge_e": 1.21}, "emptiest_Mo_site_before_it_was_emptied": {"neighbours_A": {"Mo": [2.73, 2.73, 2.73, 2.73, 2.73, 2.73, 2.73, 2.73, 3.15, 3.15, 3.15, 3.15, 3.15, 3.15]}, "next_atom_beyond_those_A": 4.46, "Voronoi_volume_A3": 15.6}, "nearest_atom_to_that_site_now_A": 2.64, "Ti_to_that_A": 2.64, "over_the_lowest_form_eV": {"r²SCAN": 0.14}}], "lowest_form_over_the_lowest_state_of_Ti_here_eV": {"r²SCAN": 3.07, "PBEsol": 2.99, "RPBE": 2.77}, "main_hops": [{"hop": 1, "between_forms": ["D", "D"], "atoms_that_move_A": [["Ti", 2.55]], "Ti_at_the_top": {"neighbours_A": {"Mo": [2.69, 2.69, 2.69, 2.69, 2.69, 2.69]}, "next_atom_beyond_those_A": 3.38, "Voronoi_volume_A3": 19.6, "Bader_charge_e": 1.18}, "top_over_its_two_ends_eV": {"r²SCAN": [1.12, 1.12]}, "top_over_the_lowest_form_eV": {"r²SCAN": 1.26}}, {"hop": 2, "between_forms": ["C", "D"], "atoms_that_move_A": [["Mo", 2.68]], "Mo_at_the_top": {"neighbours_A": {"Mo": [2.65, 2.65, 2.66, 2.69, 2.69, 2.7]}, "next_atom_beyond_those_A": 3.22, "Voronoi_volume_A3": 19.3, "Bader_charge_e": 0.09}, "top_over_its_two_ends_eV": {"r²SCAN": [1.44, 1.35]}, "top_over_the_lowest_form_eV": {"r²SCAN": 1.49}}], "lowest_route_in_any_direction": {"hops_in_a_repeat": 7, "repeat_A": 2.74, "highest_hop": 2, "migration_barrier_eV": {"r²SCAN": 1.49, "PBEsol": 1.4, "RPBE": 1.32}}}, {"defect": "Ti as an interstitial, or on a site beside an interstitial Mo atom", "not_calculated": "The learned potential put this defect's forms, and any routes that it found, over 1 eV above another's."}], "at_the_interface": [{"defect": "Ti on a site", "searched": {"PET-MAD": {"starts": 46, "forms": 30}, "r²SCAN": {"forms": 12}}, "forms": [{"form": "A", "Ti": {"height_A": -3.39, "neighbours_A": {"Mo": [2.67, 2.74, 2.75, 2.75, 2.75, 2.75, 2.76, 2.77, 3.12, 3.13, 3.14, 3.15, 3.15, 3.16]}, "next_atom_beyond_those_A": 4.38, "Voronoi_volume_A3": 15.8, "from_the_nearest_Mo_site_A": 0.01, "Bader_charge_e": 1.21}, "over_the_lowest_form_eV": {"r²SCAN": 0.0}}, {"form": "B", "Ti": {"height_A": -3.44, "neighbours_A": {"Mo": [2.72, 2.73, 2.74, 2.74, 2.74, 2.75, 2.76, 2.78, 3.12, 3.12, 3.13, 3.14, 3.15, 3.17]}, "next_atom_beyond_those_A": 4.42, "Voronoi_volume_A3": 15.8, "from_the_nearest_Mo_site_A": 0.03, "Bader_charge_e": 1.2}, "over_the_lowest_form_eV": {"r²SCAN": 0.05}}, {"form": "C", "Ti": {"height_A": -3.44, "neighbours_A": {"Mo": [2.69, 2.72, 2.74, 2.74, 2.75, 2.75, 2.75, 2.78, 3.11, 3.12, 3.13, 3.14, 3.14, 3.16]}, "next_atom_beyond_those_A": 4.38, "Voronoi_volume_A3": 15.7, "from_the_nearest_Mo_site_A": 0.03, "Bader_charge_e": 1.2}, "over_the_lowest_form_eV": {"r²SCAN": 0.06}}], "lowest_form_over_the_lowest_state_of_Ti_here_eV": {"r²SCAN": 0.0, "PBEsol": 0.0, "RPBE": 0.0}}, {"defect": "Ti in place of Mo, with one Mo vacancy", "searched": {"PET-MAD": {"starts": 332, "forms": 341, "paths": 848}, "r²SCAN": {"forms": 68, "paths": 46, "further_tops_looked_at": 19}}, "forms": [{"form": "A", "Ti": {"height_A": -3.42, "neighbours_A": {"Mo": [2.71, 2.72, 2.74, 2.74, 2.74, 2.75, 2.76, 2.83, 3.1, 3.11, 3.11, 3.14, 3.14, 3.18]}, "next_atom_beyond_those_A": 4.4, "Voronoi_volume_A3": 15.8, "from_the_nearest_Mo_site_A": 0.04, "Bader_charge_e": 1.2}, "emptiest_Mo_site_before_it_was_emptied": {"height_A": -1.23, "neighbours_A": {"Mo": [2.67, 2.69, 2.69, 2.72, 2.74, 2.76, 3.13, 3.14, 3.19, 3.22], "Ta": [2.76, 3.04, 3.13]}, "next_atom_beyond_those_A": 3.89, "Voronoi_volume_A3": 16.3}, "nearest_atom_to_that_site_now_A": 2.53, "Ti_to_that_A": 4.44, "over_the_lowest_form_eV": {"r²SCAN": 0.0}}, {"form": "B", "Ti": {"height_A": -3.38, "neighbours_A": {"Mo": [2.7, 2.73, 2.74, 2.74, 2.74, 2.77, 2.8, 3.03, 3.07, 3.13, 3.14, 3.16, 3.2]}, "next_atom_beyond_those_A": 4.35, "Voronoi_volume_A3": 17.2, "from_the_nearest_Mo_site_A": 0.08, "Bader_charge_e": 1.19}, "emptiest_Mo_site_before_it_was_emptied": {"height_A": -1.23, "neighbours_A": {"Mo": [2.67, 2.69, 2.69, 2.72, 2.74, 2.76, 3.13, 3.14, 3.19, 3.22], "Ta": [2.76, 3.04, 3.13]}, "next_atom_beyond_those_A": 3.89, "Voronoi_volume_A3": 16.3}, "nearest_atom_to_that_site_now_A": 2.54, "Ti_to_that_A": 2.67, "over_the_lowest_form_eV": {"r²SCAN": 0.05}}, {"form": "C", "Ti": {"height_A": -3.43, "neighbours_A": {"Mo": [2.7, 2.71, 2.73, 2.74, 2.74, 2.76, 2.76, 2.84, 3.09, 3.1, 3.11, 3.14, 3.15, 3.19]}, "next_atom_beyond_those_A": 4.39, "Voronoi_volume_A3": 15.8, "from_the_nearest_Mo_site_A": 0.09, "Bader_charge_e": 1.2}, "emptiest_Mo_site_before_it_was_emptied": {"height_A": -1.21, "neighbours_A": {"Mo": [2.69, 2.71, 2.73, 2.74, 2.75, 2.75, 3.13, 3.16, 3.19, 3.23], "Ta": [2.77, 2.93, 3.28]}, "next_atom_beyond_those_A": 3.66, "Voronoi_volume_A3": 16.5}, "nearest_atom_to_that_site_now_A": 2.4, "Ti_to_that_A": 4.37, "over_the_lowest_form_eV": {"r²SCAN": 0.08}}, {"form": "D", "Ti": {"height_A": -3.4, "neighbours_A": {"Mo": [2.65, 2.72, 2.74, 2.76, 2.78, 2.78, 2.83, 3.04, 3.08, 3.12, 3.16, 3.17, 3.2]}, "next_atom_beyond_those_A": 4.31, "Voronoi_volume_A3": 17.5, "from_the_nearest_Mo_site_A": 0.11, "Bader_charge_e": 1.2}, "emptiest_Mo_site_before_it_was_emptied": {"height_A": -3.46, "neighbours_A": {"Mo": [2.7, 2.7, 2.72, 2.72, 2.73, 2.74, 2.75, 2.77, 3.12, 3.13, 3.13, 3.14, 3.17, 3.17]}, "next_atom_beyond_those_A": 4.41, "Voronoi_volume_A3": 15.6}, "nearest_atom_to_that_site_now_A": 2.64, "Ti_to_that_A": 2.64, "over_the_lowest_form_eV": {"r²SCAN": 0.35}}, {"form": "E", "Ti": {"height_A": -3.48, "neighbours_A": {"Mo": [2.7, 2.71, 2.72, 2.75, 2.76, 2.78, 2.83, 3.05, 3.1, 3.12, 3.14, 3.17, 3.2]}, "next_atom_beyond_those_A": 4.32, "Voronoi_volume_A3": 17.5, "from_the_nearest_Mo_site_A": 0.11, "Bader_charge_e": 1.19}, "emptiest_Mo_site_before_it_was_emptied": {"height_A": -3.41, "neighbours_A": {"Mo": [2.67, 2.72, 2.73, 2.73, 2.73, 2.74, 2.74, 2.77, 3.13, 3.14, 3.15, 3.15, 3.15, 3.17]}, "next_atom_beyond_those_A": 4.37, "Voronoi_volume_A3": 15.6}, "nearest_atom_to_that_site_now_A": 2.64, "Ti_to_that_A": 2.64, "over_the_lowest_form_eV": {"r²SCAN": 0.5}}, {"form": "F", "Ti": {"height_A": -3.38, "neighbours_A": {"Mo": [2.7, 2.72, 2.73, 2.74, 2.75, 2.75, 2.76, 2.77, 3.11, 3.12, 3.16, 3.16, 3.18]}, "next_atom_beyond_those_A": 4.34, "Voronoi_volume_A3": 16.1, "from_the_nearest_Mo_site_A": 0.07, "Bader_charge_e": 1.14}, "emptiest_Mo_site_before_it_was_emptied": {"height_A": -1.14, "neighbours_A": {"Mo": [2.71, 2.73, 2.75, 2.76, 2.77, 2.78, 3.08, 3.11, 3.15, 3.18], "Ta": [2.73, 2.8, 3.32, 3.49]}, "next_atom_beyond_those_A": 3.91, "Voronoi_volume_A3": 16.2}, "nearest_atom_to_that_site_now_A": 2.64, "Ti_to_that_A": 3.21, "over_the_lowest_form_eV": {"r²SCAN": 0.62}}, {"form": "G", "Ti": {"height_A": -3.38, "neighbours_A": {"Mo": [2.7, 2.71, 2.74, 2.74, 2.75, 2.77, 2.85, 3.07, 3.08, 3.11, 3.15, 3.19, 3.21]}, "next_atom_beyond_those_A": 4.35, "Voronoi_volume_A3": 17.5, "from_the_nearest_Mo_site_A": 0.07, "Bader_charge_e": 1.2}, "emptiest_Mo_site_before_it_was_emptied": {"height_A": -3.38, "neighbours_A": {"Mo": [2.7, 2.72, 2.72, 2.73, 2.74, 2.74, 2.74, 2.75, 3.13, 3.13, 3.17, 3.17, 3.18, 3.19]}, "next_atom_beyond_those_A": 4.37, "Voronoi_volume_A3": 15.7}, "nearest_atom_to_that_site_now_A": 2.65, "Ti_to_that_A": 2.67, "over_the_lowest_form_eV": {"r²SCAN": 0.65}}, {"form": "H", "Ti": {"height_A": -3.38, "neighbours_A": {"Mo": [2.69, 2.71, 2.74, 2.74, 2.76, 2.77, 2.85, 3.06, 3.08, 3.11, 3.15, 3.2, 3.21]}, "next_atom_beyond_those_A": 4.33, "Voronoi_volume_A3": 17.5, "from_the_nearest_Mo_site_A": 0.08, "Bader_charge_e": 1.21}, "emptiest_Mo_site_before_it_was_emptied": {"height_A": -3.37, "neighbours_A": {"Mo": [2.71, 2.72, 2.72, 2.72, 2.73, 2.74, 2.75, 2.75, 3.13, 3.14, 3.17, 3.17, 3.19, 3.19]}, "next_atom_beyond_those_A": 4.39, "Voronoi_volume_A3": 15.7}, "nearest_atom_to_that_site_now_A": 2.65, "Ti_to_that_A": 2.66, "over_the_lowest_form_eV": {"r²SCAN": 0.66}}], "lowest_form_over_the_lowest_state_of_Ti_here_eV": {"r²SCAN": 2.95, "PBEsol": 2.92, "RPBE": 2.69}, "main_hops": [{"hop": 1, "between_forms": ["D", "one that isn't listed"], "atoms_that_move_A": [["Mo", 2.7]], "Mo_at_the_top": {"height_A": -2.74, "neighbours_A": {"Mo": [2.62, 2.63, 2.69, 2.74, 2.83, 3.08, 3.1, 3.11], "Ti": [2.63]}, "next_atom_beyond_those_A": 3.52, "Voronoi_volume_A3": 18.7, "Bader_charge_e": -0.04}, "top_over_the_lowest_form_eV": {"r²SCAN": 1.53}}, {"hop": 2, "between_forms": ["E", "D"], "atoms_that_move_A": [["Ti", 2.54]], "Ti_at_the_top": {"height_A": -3.42, "neighbours_A": {"Mo": [2.65, 2.68, 2.68, 2.68, 2.69, 2.7]}, "next_atom_beyond_those_A": 3.32, "Voronoi_volume_A3": 19.5, "Bader_charge_e": 1.16}, "top_over_its_two_ends_eV": {"r²SCAN": [1.05, 1.2]}, "top_over_the_lowest_form_eV": {"r²SCAN": 1.55}}, {"hop": 3, "between_forms": ["G", "H"], "atoms_that_move_A": [["Ti", 2.59]], "Ti_at_the_top": {"height_A": -3.38, "neighbours_A": {"Mo": [2.66, 2.66, 2.67, 2.67, 2.69, 2.71]}, "next_atom_beyond_those_A": 3.36, "Voronoi_volume_A3": 19.5, "Bader_charge_e": 1.17}, "top_over_its_two_ends_eV": {"r²SCAN": [1.1, 1.09]}, "top_over_the_lowest_form_eV": {"r²SCAN": 1.75}}, {"hop": 4, "between_forms": ["one that isn't listed", "G"], "atoms_that_move_A": [["Mo", 2.64]], "Mo_at_the_top": {"height_A": -2.56, "neighbours_A": {"Mo": [2.61, 2.66, 2.74, 2.75, 2.76], "Ti": [2.67]}, "next_atom_beyond_those_A": 3.14, "Voronoi_volume_A3": 19.4, "Bader_charge_e": -0.02}, "top_over_the_lowest_form_eV": {"r²SCAN": 1.91}}, {"hop": 5, "between_forms": ["one that isn't listed", "one that isn't listed"], "atoms_that_move_A": [["Mo", 2.65]], "Mo_at_the_top": {"height_A": -2.52, "neighbours_A": {"Mo": [2.6, 2.68, 2.73, 2.75, 2.77], "Ti": [2.65]}, "next_atom_beyond_those_A": 3.17, "Voronoi_volume_A3": 19.4, "Bader_charge_e": -0.02}, "top_over_the_lowest_form_eV": {"r²SCAN": 1.91}}, {"hop": 6, "between_forms": ["one that isn't listed", "one that isn't listed"], "atoms_that_move_A": [["Mo", 2.65]], "Mo_at_the_top": {"height_A": -2.58, "neighbours_A": {"Mo": [2.6, 2.68, 2.73, 2.76, 2.79], "Ti": [2.65]}, "next_atom_beyond_those_A": 3.14, "Voronoi_volume_A3": 19.4, "Bader_charge_e": -0.02}, "top_over_the_lowest_form_eV": {"r²SCAN": 1.93}}, {"hop": 7, "between_forms": ["F", "H"], "atoms_that_move_A": [["Mo", 2.64]], "Mo_at_the_top": {"height_A": -2.52, "neighbours_A": {"Mo": [2.61, 2.66, 2.73, 2.74, 2.75], "Ti": [2.66]}, "next_atom_beyond_those_A": 3.17, "Voronoi_volume_A3": 19.4, "Bader_charge_e": -0.02}, "top_over_its_two_ends_eV": {"r²SCAN": [1.33, 1.29]}, "top_over_the_lowest_form_eV": {"r²SCAN": 1.95}}], "lowest_route_along_[-111]": {"hops_in_a_repeat": 39, "repeat_A": {"[-111]": 13.64, "[1-12]": 7.72}, "highest_hop": 7, "migration_barrier_eV": {"r²SCAN": 1.95, "PBEsol": 1.82, "RPBE": 1.73}}, "lowest_route_along_[1-12]": {"hops_in_a_repeat": 21, "repeat_A": {"[-111]": 0.0, "[1-12]": 7.72}, "highest_hop": 2, "migration_barrier_eV": {"r²SCAN": 1.55, "PBEsol": 1.47, "RPBE": 1.38}}}, {"defect": "Ti as an interstitial, or on a site beside an interstitial Mo atom", "not_calculated": "The learned potential put this defect's forms, and any routes that it found, over 1 eV above another's."}], "result": {"in the perfect crystal": {"carried_in_r²SCAN_by": "Ti in place of Mo, with one Mo vacancy", "activation_energy_eV": {"r²SCAN": 4.56, "PBEsol": 4.38, "RPBE": 4.09}}, "along [-111]": {"carried_in_r²SCAN_by": "Ti in place of Mo, with one Mo vacancy", "activation_energy_eV": {"r²SCAN": 4.89, "PBEsol": 4.74, "RPBE": 4.43}}, "along [1-12]": {"carried_in_r²SCAN_by": "Ti in place of Mo, with one Mo vacancy", "activation_energy_eV": {"r²SCAN": 4.5, "PBEsol": 4.39, "RPBE": 4.07}}, "segregation_energy_eV_negative_if_bound": {"r²SCAN": 0.12, "PBEsol": 0.11, "RPBE": 0.11}, "easiest_top_over_the_lowest_state_in_the_perfect_crystal_eV": {"r²SCAN": 4.62, "PBEsol": 4.5, "RPBE": 4.18}, "easiest_direction_less_the_perfect_crystal_eV": {"r²SCAN": -0.06, "PBEsol": 0.01, "RPBE": -0.02}, "agreement": "In r²SCAN the activation energy is lower along the interface. In PBEsol and RPBE the difference is within 0.05 eV of zero. They span 0.07 eV, or 117% of the largest.", "with_the_segregation_energy_counted": {"about": "That difference plus the segregation energy is the change in the activation energy of the flux of Ti, while it's dilute and in equilibrium with the perfect crystal. A strongly bound one soon fills its sites, and then gains less.", "easiest_direction_less_the_perfect_crystal_eV": {"r²SCAN": 0.06, "PBEsol": 0.12, "RPBE": 0.08}, "agreement": "The methods agree on the sign. In r²SCAN, PBEsol and RPBE that flux has a higher activation energy along the interface. They span 0.06 eV, or 50% of the largest."}, "log10_rates": {"about": "The common logarithm of (kT/h) exp(−E/kT), per second, with that activation energy as E. The prefactor is assumed, and entropies and correlation are left out, so it may be off by a few powers of ten.", "at_100_C": {"easiest direction": {"r²SCAN": -47.9, "PBEsol": -46.4, "RPBE": -42.1, "spread": 5.8}, "perfect crystal": {"r²SCAN": -48.7, "PBEsol": -46.3, "RPBE": -42.3, "spread": 6.4}}, "at_400_C": {"easiest direction": {"r²SCAN": -20.5, "PBEsol": -19.7, "RPBE": -17.3, "spread": 3.2}, "perfect crystal": {"r²SCAN": -21.0, "PBEsol": -19.6, "RPBE": -17.5, "spread": 3.5}}}}, "structures": {"of": "Ti in place of Mo, with one Mo vacancy, at the interface, relaxed in r²SCAN", "cell_A": [[0.0, 7.7175, 0.0], [-13.6428, 0.0, 0.0], [-0.8689, -1.413, 24.5561]], "interface_at_z_A": 12.28, "symbols": "N N N N N N N N N N N N N N Ta Ta Ta Ta Ta Ta Ta Ta Ta Ta Ta Ta Ta Ta Mo Mo Mo Mo Mo Mo Mo Mo Mo Mo Mo Mo Mo Mo Mo Ta Ta Ta Ta Ta Ta Ta Ta Ta Ta Ta Ta Ta Ta N N N N N N N N N N N N N N Ta Ta Ta Ta Ta Ta Ta Ta Ta Ta Ta Ta Ta Ta N N N N N N N N N N N N N N Ta Ta Ta Ta Ta Ta Ta Ta Ta Ta Ta Ta Ta Ta Mo Mo Mo Mo Mo Mo Mo Mo Mo Mo Mo Mo Mo Mo Mo Mo Mo Mo Mo Mo Mo Mo Mo Mo Mo Mo Mo Mo Mo Mo Mo Mo Mo Mo Mo Mo Mo Mo Mo Mo Mo Mo Mo Mo Mo Mo Mo Mo Mo Mo Mo Mo Mo Mo Mo Mo Mo Mo Mo Mo Mo Mo Mo Mo Mo Mo Mo Mo Mo Mo Mo Mo Mo Ti", "lowest_form_A": [[12.66, -4.96, 20.65], [9.75, -4.38, 20.65], [6.84, -3.89, 20.66], [3.92, -3.42, 20.68], [0.98, -2.83, 20.67], [11.69, -2.18, 20.65], [8.79, -1.64, 20.65], [5.87, -8.88, 20.66], [2.94, -8.38, 20.68], [0.0, -7.75, 20.65], [10.72, -7.13, 20.65], [7.82, -6.62, 20.65], [4.9, -6.15, 20.67], [1.96, -5.61, 20.68], [12.35, -6.58, 22.11], [9.42, -5.96, 22.14], [6.52, -5.57, 22.13], [3.61, -5.16, 22.14], [0.66, -4.51, 22.12], [11.37, -3.78, 22.12], [8.45, -3.24, 22.14], [5.56, -2.87, 22.14], [2.63, -2.4, 22.14], [-0.32, -1.69, 22.12], [10.4, -8.71, 22.13], [7.48, -8.26, 22.13], [4.59, -7.88, 22.14], [1.64, -7.33, 22.13], [1.03, -1.68, 24.53], [0.11, -6.86, 24.51], [-0.8, -4.3, 24.51], [3.75, -1.59, 24.49], [2.85, -6.74, 24.52], [1.95, -4.21, 24.54], [6.5, -1.71, 24.45], [5.58, -6.8, 24.46], [4.66, -4.19, 24.46], [9.23, -1.82, 24.5], [8.32, -6.94, 24.47], [7.41, -4.33, 24.46], [11.92, -1.76, 24.55], [11.88, -5.52, 0.0], [10.12, -4.39, 24.54], [12.36, -6.66, 13.46], [9.43, -5.96, 13.45], [6.51, -5.52, 13.46], [3.62, -5.13, 13.46], [0.67, -4.56, 13.46], [11.39, -3.83, 13.47], [8.45, -3.21, 13.45], [5.54, -2.83, 13.45], [2.64, -2.39, 13.44], [-0.27, -1.77, 13.4], [10.4, -1.02, 13.45], [7.48, -8.22, 13.45], [4.58, -7.84, 13.45], [1.65, -7.35, 13.46], [12.68, -4.99, 14.93], [9.76, -4.38, 14.94], [6.84, -3.87, 14.94], [3.92, -3.4, 14.92], [1.0, -2.87, 14.91], [11.72, -2.2, 14.92], [8.79, -1.63, 14.93], [5.87, -1.15, 14.93], [2.96, -8.37, 14.92], [0.01, -7.78, 14.91], [10.73, -7.15, 14.93], [7.82, -6.61, 14.93], [4.9, -6.14, 14.93], [1.98, -5.62, 14.92], [12.36, -6.65, 16.34], [9.43, -6.07, 16.35], [6.51, -5.54, 16.35], [3.59, -5.04, 16.35], [0.66, -4.48, 16.35], [11.38, -3.87, 16.35], [8.46, -3.31, 16.35], [5.54, -2.8, 16.35], [2.62, -2.28, 16.34], [-0.31, -1.7, 16.33], [10.41, -1.11, 16.34], [7.49, -8.29, 16.35], [4.56, -7.78, 16.35], [1.64, -7.24, 16.34], [12.68, -4.99, 17.79], [9.76, -4.42, 17.79], [6.84, -3.89, 17.8], [3.91, -3.38, 17.8], [0.99, -2.81, 17.79], [11.71, -2.22, 17.78], [8.79, -1.66, 17.79], [5.86, -1.15, 17.8], [2.94, -8.34, 17.8], [0.01, -7.76, 17.79], [10.73, -7.17, 17.79], [7.81, -6.64, 17.79], [4.89, -6.12, 17.8], [1.96, -5.58, 17.8], [12.35, -6.64, 19.23], [9.43, -6.06, 19.24], [6.51, -5.55, 19.24], [3.59, -5.04, 19.24], [0.66, -4.46, 19.24], [11.38, -3.86, 19.23], [8.46, -3.32, 19.24], [5.54, -2.81, 19.24], [2.61, -2.28, 19.24], [-0.31, -1.69, 19.23], [10.4, -8.82, 19.23], [7.48, -8.29, 19.24], [4.56, -7.79, 19.24], [1.64, -7.24, 19.24], [0.98, -1.57, 2.22], [0.08, -6.73, 2.22], [12.81, -4.17, 2.21], [3.72, -1.55, 2.17], [2.8, -6.7, 2.19], [1.89, -4.13, 2.21], [6.44, -1.56, 2.14], [5.54, -6.7, 2.15], [4.63, -4.13, 2.17], [9.16, -1.6, 2.16], [8.25, -6.73, 2.14], [7.35, -4.15, 2.14], [11.9, -1.61, 2.19], [10.98, -6.75, 2.18], [10.06, -4.17, 2.17], [0.07, -2.86, 4.42], [12.8, -0.29, 4.42], [11.88, -5.44, 4.41], [2.81, -2.86, 4.42], [1.9, -0.29, 4.42], [0.99, -5.43, 4.42], [5.53, -2.85, 4.4], [4.62, -0.28, 4.41], [3.72, -5.42, 4.41], [8.24, -2.86, 4.39], [7.34, -0.29, 4.39], [6.43, -5.43, 4.4], [10.98, -2.87, 4.41], [10.06, -0.3, 4.4], [9.15, -5.44, 4.39], [12.81, -4.15, 6.64], [11.88, -1.58, 6.63], [10.98, -6.73, 6.63], [1.9, -4.13, 6.64], [0.99, -1.57, 6.64], [0.07, -6.72, 6.62], [4.6, -4.13, 6.67], [3.71, -1.56, 6.66], [2.79, -6.71, 6.68], [7.33, -4.15, 6.65], [6.42, -1.57, 6.66], [5.52, -6.71, 6.66], [10.06, -4.14, 6.62], [9.15, -1.58, 6.64], [8.24, -6.72, 6.64], [11.88, -5.46, 8.82], [10.99, -2.89, 8.84], [10.07, -8.04, 8.85], [12.83, -8.02, 8.84], [3.72, -5.38, 8.91], [2.75, -2.79, 8.92], [1.88, -7.96, 8.89], [6.42, -5.44, 8.9], [5.52, -2.84, 8.91], [4.6, -7.98, 8.92], [9.16, -5.46, 8.86], [8.24, -2.88, 8.87], [7.33, -8.01, 8.89], [10.98, -6.79, 11.03], [10.06, -4.25, 11.03], [9.18, -1.69, 11.06], [0.11, -6.74, 11.07], [12.8, -4.19, 11.07], [11.88, -1.6, 11.09], [2.76, -6.56, 11.1], [1.85, -3.9, 11.1], [0.05, -2.82, 8.86], [5.53, -6.69, 11.14], [4.59, -4.06, 11.13], [3.66, -1.44, 11.13], [8.27, -6.83, 11.09], [7.36, -4.22, 11.12], [6.43, -1.6, 11.13], [0.97, -5.38, 8.86]], "top_of_the_easiest_route_A": [[12.66, -4.96, 20.65], [9.75, -4.38, 20.65], [6.84, -3.89, 20.66], [3.92, -3.42, 20.68], [0.98, -2.83, 20.67], [11.69, -2.18, 20.65], [8.79, -1.64, 20.65], [5.87, -8.88, 20.66], [2.94, -8.38, 20.68], [0.0, -7.75, 20.65], [10.72, -7.13, 20.65], [7.82, -6.62, 20.65], [4.9, -6.15, 20.67], [1.96, -5.61, 20.68], [12.35, -6.58, 22.11], [9.42, -5.96, 22.14], [6.52, -5.57, 22.13], [3.61, -5.16, 22.14], [0.66, -4.51, 22.12], [11.37, -3.78, 22.12], [8.45, -3.24, 22.14], [5.56, -2.87, 22.14], [2.63, -2.4, 22.14], [-0.32, -1.69, 22.12], [10.4, -8.71, 22.13], [7.48, -8.26, 22.13], [4.59, -7.88, 22.14], [1.64, -7.33, 22.13], [1.03, -1.68, 24.53], [0.11, -6.86, 24.51], [-0.8, -4.3, 24.51], [3.75, -1.59, 24.49], [2.85, -6.74, 24.52], [1.95, -4.21, 24.54], [6.5, -1.71, 24.45], [5.58, -6.8, 24.46], [4.66, -4.19, 24.46], [9.23, -1.82, 24.5], [8.32, -6.94, 24.47], [7.41, -4.33, 24.46], [11.92, -1.76, 24.55], [11.88, -5.52, 0.0], [10.12, -4.39, 24.54], [12.34, -6.57, 13.47], [9.42, -5.94, 13.44], [6.51, -5.54, 13.45], [3.61, -5.12, 13.44], [0.65, -4.5, 13.48], [11.36, -3.76, 13.47], [8.44, -3.21, 13.45], [5.54, -2.84, 13.45], [2.62, -2.38, 13.46], [-0.34, -1.67, 13.48], [10.39, -0.97, 13.44], [7.47, -8.23, 13.45], [4.58, -7.85, 13.44], [1.67, -7.31, 13.46], [12.66, -4.95, 14.94], [9.75, -4.36, 14.94], [6.84, -3.87, 14.93], [3.91, -3.4, 14.92], [0.98, -2.81, 14.92], [11.69, -2.17, 14.94], [8.78, -1.62, 14.93], [5.86, -1.15, 14.93], [2.94, -8.37, 14.92], [0.0, -7.74, 14.94], [10.72, -7.12, 14.94], [7.81, -6.6, 14.93], [4.89, -6.14, 14.92], [1.96, -5.6, 14.91], [12.35, -6.62, 16.35], [9.42, -6.05, 16.35], [6.5, -5.54, 16.35], [3.58, -5.03, 16.34], [0.66, -4.45, 16.35], [11.37, -3.85, 16.35], [8.45, -3.3, 16.35], [5.53, -2.8, 16.35], [2.61, -2.27, 16.35], [-0.32, -1.68, 16.36], [10.4, -1.09, 16.35], [7.48, -8.28, 16.35], [4.56, -7.78, 16.35], [1.63, -7.22, 16.35], [12.68, -4.97, 17.79], [9.75, -4.4, 17.79], [6.83, -3.89, 17.79], [3.91, -3.37, 17.8], [0.98, -2.8, 17.8], [11.7, -2.2, 17.79], [8.78, -1.65, 17.79], [5.86, -1.15, 17.79], [2.93, -8.33, 17.8], [0.01, -7.75, 17.8], [10.72, -7.16, 17.79], [7.81, -6.63, 17.79], [4.88, -6.12, 17.79], [1.96, -5.57, 17.8], [12.35, -6.63, 19.23], [9.43, -6.06, 19.24], [6.51, -5.55, 19.24], [3.58, -5.04, 19.24], [0.66, -4.46, 19.24], [11.37, -3.86, 19.23], [8.45, -3.31, 19.24], [5.53, -2.81, 19.24], [2.61, -2.28, 19.24], [-0.32, -1.68, 19.24], [10.4, -8.81, 19.24], [7.48, -8.29, 19.24], [4.56, -7.78, 19.24], [1.63, -7.23, 19.24], [0.99, -1.59, 2.21], [0.08, -6.75, 2.21], [12.81, -4.18, 2.2], [3.73, -1.57, 2.17], [2.81, -6.72, 2.19], [1.9, -4.15, 2.2], [6.45, -1.58, 2.14], [5.54, -6.72, 2.15], [4.64, -4.14, 2.16], [9.16, -1.61, 2.16], [8.26, -6.75, 2.15], [7.35, -4.16, 2.14], [11.9, -1.62, 2.19], [10.98, -6.76, 2.18], [10.07, -4.19, 2.17], [0.07, -2.89, 4.4], [12.8, -0.32, 4.39], [11.88, -5.46, 4.4], [2.83, -2.89, 4.4], [1.92, -0.32, 4.39], [1.0, -5.46, 4.4], [5.53, -2.88, 4.4], [4.63, -0.31, 4.41], [3.73, -5.46, 4.42], [8.26, -2.89, 4.4], [7.35, -0.32, 4.4], [6.44, -5.46, 4.4], [10.98, -2.89, 4.41], [10.07, -0.33, 4.4], [9.17, -5.47, 4.4], [12.8, -4.19, 6.6], [11.93, -1.6, 6.66], [11.01, -6.78, 6.65], [1.92, -4.18, 6.61], [0.99, -1.64, 6.56], [0.1, -6.72, 6.55], [4.62, -4.18, 6.66], [3.7, -1.59, 6.67], [2.78, -6.76, 6.67], [7.35, -4.19, 6.65], [6.44, -1.62, 6.65], [5.52, -6.76, 6.66], [10.08, -4.2, 6.64], [9.18, -1.62, 6.65], [8.25, -6.77, 6.64], [11.95, -5.55, 8.82], [11.04, -2.94, 8.84], [10.1, -8.1, 8.85], [0.96, -5.39, 8.82], [0.11, -2.97, 8.81], [3.7, -5.48, 8.88], [2.78, -2.83, 8.88], [6.45, -5.48, 8.9], [5.52, -2.9, 8.9], [4.62, -8.03, 8.9], [9.19, -5.52, 8.86], [8.26, -2.94, 8.88], [7.35, -8.07, 8.89], [11.02, -6.89, 10.98], [10.1, -4.31, 11.03], [9.21, -1.75, 11.06], [0.06, -6.78, 11.15], [12.81, -4.22, 11.11], [11.95, -1.67, 11.02], [2.77, -6.68, 11.03], [1.94, -4.14, 11.06], [1.03, -1.63, 11.13], [5.54, -6.74, 11.12], [4.63, -4.13, 11.12], [3.7, -1.5, 11.09], [8.3, -6.88, 11.1], [7.38, -4.27, 11.12], [6.46, -1.65, 11.12], [14.15, -8.03, 8.86]]}, "run_times": ["search for forms and paths on the learned potential PET-MAD, 18 runs (127 to 188 atoms): 2 to 3,904 s each on 8 vCPUs (AMD EPYC, Intel Xeon).", "search for forms and paths on the learned potential PET-MAD, 2 runs (187 to 189 atoms): 5,283 to 15,517 s each on 16 vCPUs (AMD EPYC).", "force constants on the learned potential PET-MAD, from which DFT's optimiser starts, 34 runs (187 to 188 atoms): 52 to 365 s each on 8 vCPUs (AMD EPYC, Intel Xeon).", "r²SCAN relaxations of forms, paths and saddles in the DFT code, 36 runs (187 to 188 atoms): 38 to 182 s each on one H100.", "r²SCAN single point, with a search for lower electronic states, in the DFT code, 25 runs (127 to 188 atoms): 38 to 78 s each on one H100.", "PBEsol stresses of the perfect crystal, for its lattice, in the DFT code (1 atoms): 5 s on 16 vCPUs (AMD EPYC).", "PBEsol single point, with a search for lower electronic states, in the DFT code, 12 runs (127 to 188 atoms): 30 to 40 s each on one H100.", "RPBE stresses of the perfect crystal, for its lattice, in the DFT code (1 atoms): 4 s on 16 vCPUs (AMD EPYC).", "RPBE single point, with a search for lower electronic states, in the DFT code, 12 runs (127 to 188 atoms): 18 to 39 s each on one H100.", "r²SCAN single point, with a search for lower electronic states, in the DFT code (188 atoms): 62 s on one H200.", "PBEsol single point, with a search for lower electronic states, in the DFT code (188 atoms): 27 s on one H200.", "RPBE single point, with a search for lower electronic states, in the DFT code (188 atoms): 40 s on one H200.", "r²SCAN relaxations of forms, paths and saddles in the DFT code, 9 runs (127 to 128 atoms): 319 to 1,730 s each on 8 vCPUs (AMD EPYC, Intel Xeon).", "r²SCAN single point, with a search for lower electronic states, in the DFT code (128 atoms): 387 s on 16 vCPUs (AMD EPYC).", "PBEsol single point, with a search for lower electronic states, in the DFT code (128 atoms): 217 s on 16 vCPUs (AMD EPYC).", "RPBE single point, with a search for lower electronic states, in the DFT code (128 atoms): 160 s on 16 vCPUs (AMD EPYC)."]}